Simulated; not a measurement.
{"formula": "FrY3F10", "space_group": "Fm-3m", "property": "Bader charges", "method": {"name": "r²SCAN, with Bader's analysis of the density", "program": "our DFT code", "known_error": "In our tests on over 100 crystals, our DFT code's and VASP's mean charges of an element differed by 0.01 e in the median, and by about 0.3 e at most, in perchlorates, where our DFT code's match a calculation with all the electrons."}, "notes": ["A Bader charge is not an oxidation state: in a salt it's usually smaller, and in an alloy it also counts how the atoms share the space.", "Our own script averages the atoms' charges, and gives any maximum of the density on a bond between two like atoms of a non-metal or metalloid to those atoms.", "The values leave out spin–orbit coupling.", "The remaining notes are on the crystal's structure and ground state.", "Nearly all the compounds of Fr from which the hull is built are copies of like elements' compounds, so a missing competing phase is likelier than usual.", "The gap of a halide in r²SCAN is typically 25 to 35% too narrow, by our tests.", "With spin–orbit coupling a gap in r²SCAN is usually too narrow, so it needn't be nearer the real one than the gap without."], "structure": {"cell": {"a": 11.733}, "sites": [["Fr", "8c", 0.25, 0.25, 0.25], ["Y", "24e", 0.2598, 0, 0], ["F", "32f", 0.3924, 0.3924, 0.3924], ["F", "48h", 0, 0.1638, 0.1638]], "relaxed_in": "r²SCAN", "starting_structure": "a guess, made by putting other elements into another crystal's structure, with its cell estimated from like compounds, by learned potentials and a fit to DFT's volumes"}, "values": {"mean_charges_e": {"Fr": 0.95, "Y": 2.42, "F": -0.82}, "mean_basin_volumes_Å3": {"Fr": 30.9, "Y": 11.9, "F": 13.4}}, "ground_state": {"method": "r²SCAN", "program": "our DFT code", "energy_above_hull_meV_per_atom": 0, "magnetic_order": "none"}, "run_times": {"this_property": ["Our DFT code, r²SCAN single point with Bader charges (28 atoms, 5×5×5 k-mesh): 33 s on 4 vCPUs (Intel Xeon)."]}}